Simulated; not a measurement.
{"property": "local vibrational modes of a defect", "host": "wurtzite GaN", "formula": "GaN", "defect": "Si on a site of Ga paired with an interstitial F", "symbol": "Si_Ga–F_i", "charge": "0", "space_group_of_the_host": "P6_3mc", "series": ["Local modes of an interstitial F paired with another defect, in wurtzite GaN", "Local modes of Si_Ga–F_i in wurtzite GaN, by charge", "Local modes of Si_Ga–F_i(0) across hosts"], "method": "Every value is calculated by DFT, and not measured, in the plane-wave PAW program VASP 6.6.1, and is in the meta-GGA r²SCAN unless it's under another method's name. The cell has 72 sites, on the lattice of r²SCAN in our DFT code, with one mean-value k-point, a cutoff of 500 eV and the PAW files F_GW_new, Ga_d_GW, N_GW_new and Si. Each run began with a rough one in PBEsol. The form and spin that it starts from were the lowest at this charge in HSE06, in a search of many sites, shapes and spins in our DFT code, on an earlier build, in which this charge is stable for some Fermi levels. That leaves out states whose carrier spreads into the host's bands. Such a search misses a lower form in about 4% of cases. r²SCAN relaxed that start, and moved each light atom (Si#2 and F#1) by ±0.02 Å along three axes. The other force constants began as the perfect supercell's in r²SCAN, with guessed springs for new bonds. Those that a local mode needs were then calculated, by further moves along it, until at least 95% of it lay along calculated moves. That analysis is by our own code. To compare methods, the screened hybrid HSE06 and the GGAs PBEsol and RPBE were each set to relax the defect in that cell, and to move it there along the highest of those modes, up to three (only the highest of a degenerate set), allowing for a small change in their shape. All keep that one lattice. Each method's own would change its values. There is no dispersion term, spin–orbit coupling, temperature or zero-point expansion of the lattice.", "lab_check": "For modes of heavier atoms, r²SCAN passed a check against 45 measured lines in semiconductors, with none in an oxide. It found no mode for one. Its harmonic values of the rest were 2.0% off on average and 9% at worst, and its changes between defects in one host were 8% off, with the right sign in 269 of the 270 that were over 3%. HSE06 was about 2% off, and PBEsol and RPBE 3 to 4% too low. Over both H and heavier atoms, 45 isotope shifts were 4.6% off. Most of the measured lines were read in abstracts, reviews and tables, and no mode in a gap of the host's bands was among them.", "known_error": "In 95 defects in oxides, nitrides and other crystals with wide gaps, a cell of about twice this size changed local modes by 0.5% on average and 2.6% at most, but for one that relaxed otherwise. A 2×2×2 k-mesh changed those of about 120 defects by 0.2% on average and 3% at most. Harder PAW files at 950 eV changed 115 defects' modes by 0.5% on average and 7% at most. Moving every atom changed three defects' by at most 0.2%. A mode near a band's edge can count as local in one cell and not in another, and one can be missed if it's weakly localised, above all in a gap, or if it lies mostly on a displaced neighbour. Under 1,000 cm⁻¹ HSE06's values, which come from its forces, are now and then rough. ", "definitions": "A local mode here lies outside the perfect crystal's phonon bands (over 1% above their top, or in a gap and 2.5% clear of them), and has at least 30% of its kinetic energy on the light atoms and their neighbours. The defect's other atoms may have modes of their own, which are given apart, and only where they were calculated and lie over 2% above the bands. The point group is that of the atoms within about 3 Å of the defect, to 0.05 Å. Modes that it makes degenerate are given as one, at their mean, since the cell's shape and its k-points can split them, and can lower the point group too. Wavenumbers are harmonic unless they're called anharmonic, and are for each element's commonest isotope. Whether a mode shows in infrared absorption or Raman scattering isn't calculated. A light atom's force constants and own wavenumbers are with every other atom held, along its three principal axes, and aren't lines of a spectrum. Its quartiles are those of the wavenumbers among which its kinetic energy along that axis is shared once all atoms move. Inside the host's bands these are rough, since they rest mostly on the perfect crystal's force constants, and are no sharp lines. A small v is a vacancy.", "notes": ["It may have further local modes, whose calculation didn't settle."], "structure_in_r²SCAN": {"shape": "One F lies between the sites, with 1 Si at 1.80 Å, 4 Ga at 2.01 to 2.57 Å and 6 N at 2.21 to 2.45 Å. One Si lies on a 4-fold site of Ga, with 1 F at 1.80 Å and 4 N at 1.83 to 1.85 Å. Those two atoms are 1.80 Å apart.", "point_group": "Cs", "atoms_Å": {"F#1": "0.000 0.000 0.000", "Si#2": "0.000 -1.655 -0.697", "N#3": "1.540 -0.969 -1.413", "N#4": "-1.544 -0.969 -1.413", "N#5": "0.002 -1.902 1.130", "N#6": "0.002 -3.401 -1.315", "Ga#7": "1.579 1.008 -0.741", "Ga#8": "-1.587 1.004 -0.745", "N#9": "-1.669 1.037 1.255", "N#10": "1.673 1.041 1.259", "N#11": "-0.010 1.985 -1.435", "Ga#12": "0.002 -3.671 1.857"}, "largest_force_left_eV/Å": 0.008}, "electrons_in_r²SCAN": {"net_spin_μB": 0, "least_gap_within_one_spin_at_the_k_point_eV": 3.61, "energies_of_other_net_spins_above_it_unrelaxed_eV": {"2 μB": 3.56}}, "top_of_the_host's_phonon_bands_in_r²SCAN": "742 cm⁻¹, from the force constants of a perfect cell of 156 sites. Those lack the long-range field of the longest longitudinal optical waves, which may lie higher, or in a gap. Without that field a gap among the optical bands can also close, and a mode in it then isn't listed.", "local_modes": [{"r²SCAN_wavenumber_cm⁻¹": 844, "degeneracy": 1, "lies": "14% above the host's phonon bands", "shares_of_its_kinetic_energy": {"N#5": 0.81, "F#1": 0.1}, "moves_for_a_longest_of_1": {"F#1": "0.00 0.28 -0.12", "Si#2": "0.00 0.06 -0.09", "N#3": "0.07 -0.01 -0.07", "N#4": "-0.08 -0.01 -0.07", "N#5": "0.00 -0.83 0.56", "N#6": "0.00 -0.04 0.04", "N#9": "-0.03 0.04 0.01", "N#10": "0.04 0.04 0.01", "Ga#12": "0.00 0.06 -0.03"}, "changes_of_bonds_with_those_moves": {"F#1–Si#2": 0.19, "Si#2–N#5": 0.76, "F#1–Ga#7": -0.2, "F#1–Ga#8": -0.2, "F#1–N#5": 1.3, "F#1–N#3": 0.14, "F#1–N#4": 0.14, "F#1–N#11": -0.34}, "isotopes_in_r²SCAN": [{"change": "¹⁵N in place of ¹⁴N at N#5", "wavenumber_cm⁻¹": 821, "shift_cm⁻¹": -22.9}], "by_method_cm⁻¹": {"r²SCAN": 844, "HSE06": 846, "PBEsol": 821, "RPBE": 837}, "methods'_range_as_%_of_their_mean": 3.0}, {"r²SCAN_wavenumber_cm⁻¹": 792, "degeneracy": 1, "lies": "7% above the host's phonon bands", "shares_of_its_kinetic_energy": {"N#9": 0.44, "N#10": 0.32, "F#1": 0.1, "N#11": 0.02}, "moves_for_a_longest_of_1": {"F#1": "0.04 -0.31 -0.27", "Si#2": "0.00 0.13 0.05", "N#3": "-0.18 0.01 0.08", "N#4": "0.18 0.00 0.06", "N#5": "0.01 -0.07 -0.07", "N#6": "0.00 -0.08 -0.05", "N#9": "-0.81 0.45 0.38", "N#10": "0.70 0.37 0.32", "N#11": "0.00 0.11 -0.19"}, "changes_of_bonds_with_those_moves": {"F#1–Si#2": -0.53, "Si#2–N#3": -0.21, "Si#2–N#4": -0.21, "Si#2–N#6": 0.23, "F#1–N#5": -0.11, "F#1–N#3": -0.5, "F#1–N#4": -0.43, "F#1–N#9": 1.29, "F#1–N#10": 1.1, "F#1–N#11": 0.3}, "by_method_cm⁻¹": {"r²SCAN": 792, "HSE06": 791, "PBEsol": 766, "RPBE": 780}, "methods'_range_as_%_of_their_mean": 3.3}, {"r²SCAN_wavenumber_cm⁻¹": 780, "degeneracy": 1, "lies": "5% above the host's phonon bands, but so near them that the longest longitudinal optical waves, which the cell lacks, may reach it", "shares_of_its_kinetic_energy": {"N#3": 0.23, "N#10": 0.2, "N#4": 0.17, "N#9": 0.14, "F#1": 0.12, "Si#2": 0.04}, "moves_for_a_longest_of_1": {"F#1": "-0.61 0.00 0.01", "Si#2": "-0.29 0.01 0.03", "N#3": "0.76 -0.15 -0.63", "N#4": "0.66 0.15 0.53", "N#6": "0.08 -0.05 -0.03", "N#9": "0.59 -0.38 -0.32", "N#10": "0.72 0.46 0.38"}, "changes_of_bonds_with_those_moves": {"Si#2–N#3": 1.09, "Si#2–N#4": -0.94, "F#1–Ga#7": 0.49, "F#1–Ga#8": -0.5, "F#1–N#3": 1.37, "F#1–N#4": -1.23, "F#1–N#9": -1.2, "F#1–N#10": 1.36}, "isotopes_in_r²SCAN": [{"change": "³⁰Si in place of ²⁸Si at Si#2", "wavenumber_cm⁻¹": 779, "shift_cm⁻¹": -0.9}], "by_method_cm⁻¹": {"r²SCAN": 780, "HSE06": 781, "PBEsol": 754, "RPBE": 768}, "methods'_range_as_%_of_their_mean": 3.5}, {"r²SCAN_wavenumber_cm⁻¹": 779, "degeneracy": 1, "lies": "5% above the host's phonon bands, but so near them that the longest longitudinal optical waves, which the cell lacks, may reach it", "motion": "It's mostly a motion of other atoms, with under a tenth of its kinetic energy on Si#2 and F#1.", "shares_of_its_kinetic_energy": {"N#3": 0.38, "N#4": 0.33, "N#9": 0.05, "Si#2": 0.04, "F#1": 0.04}, "moves_for_a_longest_of_1": {"F#1": "0.04 0.14 0.24", "Si#2": "-0.03 -0.06 0.23", "N#3": "0.80 -0.10 -0.59", "N#4": "-0.73 -0.11 -0.57", "N#5": "0.01 0.15 -0.04", "N#6": "0.02 -0.11 -0.15", "N#9": "-0.28 0.20 0.14", "N#10": "0.05 0.05 0.01", "N#11": "0.00 0.14 -0.08"}, "changes_of_bonds_with_those_moves": {"F#1–Si#2": 0.19, "Si#2–N#3": 1.01, "Si#2–N#4": 0.89, "Si#2–N#5": -0.3, "Si#2–N#6": 0.17, "F#1–N#5": -0.15, "F#1–N#3": 1.12, "F#1–N#4": 1.12, "F#1–N#9": 0.2, "F#1–N#10": -0.17, "F#1–N#11": 0.19}, "isotopes_in_r²SCAN": [{"change": "³⁰Si in place of ²⁸Si at Si#2", "wavenumber_cm⁻¹": 778, "shift_cm⁻¹": -1.1}]}, {"r²SCAN_wavenumber_cm⁻¹": 761, "degeneracy": 1, "lies": "3% above the host's phonon bands, but so near them that the longest longitudinal optical waves, which the cell lacks, may reach it", "motion": "It's mostly a motion of other atoms, with under a tenth of its kinetic energy on Si#2 and F#1.", "shares_of_its_kinetic_energy": {"N#10": 0.23, "N#4": 0.19, "N#9": 0.16, "N#3": 0.08, "Si#2": 0.07}, "moves_for_a_longest_of_1": {"F#1": "-0.10 -0.01 0.04", "Si#2": "0.38 0.04 0.05", "N#3": "-0.51 0.01 0.27", "N#4": "-0.76 -0.10 -0.47", "N#5": "-0.10 0.02 -0.02", "N#6": "-0.19 -0.11 -0.06", "N#9": "0.63 -0.40 -0.35", "N#10": "0.75 0.51 0.41", "N#11": "-0.07 0.11 -0.06"}, "changes_of_bonds_with_those_moves": {"Si#2–N#3": -0.84, "Si#2–N#4": 1.11, "Si#2–N#6": 0.18, "F#1–Ga#7": 0.11, "F#1–N#3": -0.42, "F#1–N#4": 0.79, "F#1–N#9": -0.91, "F#1–N#10": 1.05, "F#1–N#11": 0.15}, "isotopes_in_r²SCAN": [{"change": "³⁰Si in place of ²⁸Si at Si#2", "wavenumber_cm⁻¹": 759, "shift_cm⁻¹": -1.7}]}, {"r²SCAN_wavenumber_cm⁻¹": 447, "degeneracy": 1, "lies": "in the gap between the host's phonon bands, from 342 to 538 cm⁻¹", "motion": "It's shared by F#1 and Si#2.", "shares_of_its_kinetic_energy": {"F#1": 0.37, "Si#2": 0.17, "N#5": 0.09, "N#6": 0.08, "N#4": 0.05, "N#3": 0.04, "Ga#8": 0.03, "Ga#7": 0.02}, "moves_for_a_longest_of_1": {"F#1": "0.00 0.81 0.58", "Si#2": "0.02 -0.48 -0.29", "N#3": "-0.29 -0.24 0.06", "N#4": "0.32 -0.27 0.05", "N#5": "-0.01 -0.16 -0.55", "N#6": "0.02 -0.46 -0.26", "Ga#7": "0.11 0.05 -0.06", "Ga#8": "-0.11 0.06 -0.06", "N#9": "-0.17 0.06 0.19", "N#10": "0.17 0.06 0.17", "N#11": "-0.01 0.12 -0.13"}, "changes_of_bonds_with_those_moves": {"F#1–Si#2": 1.53, "Si#2–N#3": -0.32, "Si#2–N#4": -0.31, "Si#2–N#5": -0.29, "F#1–N#5": 0.27, "F#1–N#3": 0.57, "F#1–N#4": 0.57, "F#1–N#9": -0.42, "F#1–N#10": -0.43, "F#1–N#11": -0.14}, "direction_of_F#1's_move": "55° from the c axis", "isotopes_in_r²SCAN": [{"change": "³⁰Si in place of ²⁸Si at Si#2", "wavenumber_cm⁻¹": 444, "shift_cm⁻¹": -2.7}]}, {"r²SCAN_wavenumber_cm⁻¹": 421, "degeneracy": 1, "lies": "in the gap between the host's phonon bands, from 342 to 538 cm⁻¹", "motion": "It's shared by F#1 and Si#2.", "shares_of_its_kinetic_energy": {"F#1": 0.3, "Si#2": 0.24, "N#5": 0.12, "N#6": 0.06, "N#4": 0.04, "N#3": 0.04, "N#11": 0.02}, "moves_for_a_longest_of_1": {"F#1": "0.00 0.88 -0.47", "Si#2": "0.03 -0.09 0.73", "N#3": "-0.10 -0.32 0.25", "N#4": "0.13 -0.34 0.25", "N#5": "0.02 0.58 0.46", "N#6": "0.01 -0.06 0.51", "Ga#7": "-0.04 -0.02 0.03", "Ga#8": "0.04 -0.01 0.03", "N#9": "-0.03 -0.03 0.11", "N#10": "0.02 -0.02 0.10", "N#11": "-0.02 0.24 -0.19", "Ga#12": "-0.01 -0.07 -0.02"}, "changes_of_bonds_with_those_moves": {"F#1–Si#2": 0.43, "Si#2–N#5": -0.35, "F#1–Ga#7": -0.67, "F#1–Ga#8": -0.66, "F#1–N#5": 0.74, "F#1–N#11": -0.69}, "direction_of_F#1's_move": "62° from the c axis", "isotopes_in_r²SCAN": [{"change": "³⁰Si in place of ²⁸Si at Si#2", "wavenumber_cm⁻¹": 418, "shift_cm⁻¹": -3.4}, {"change": "¹⁵N in place of ¹⁴N at N#5", "wavenumber_cm⁻¹": 419, "shift_cm⁻¹": -2.0}]}, {"r²SCAN_wavenumber_cm⁻¹": 405, "degeneracy": 1, "lies": "in the gap between the host's phonon bands, from 342 to 538 cm⁻¹", "shares_of_its_kinetic_energy": {"Si#2": 0.33, "N#3": 0.14, "N#4": 0.13, "N#5": 0.09, "N#6": 0.07, "F#1": 0.03}, "moves_for_a_longest_of_1": {"F#1": "-0.33 -0.10 0.00", "Si#2": "1.00 -0.01 0.00", "N#3": "0.49 0.75 0.11", "N#4": "0.46 -0.75 -0.13", "N#5": "0.71 -0.02 0.01", "N#6": "0.64 0.00 0.00", "Ga#7": "-0.03 -0.12 -0.03", "Ga#8": "-0.04 0.14 0.03", "N#10": "-0.03 0.01 -0.09", "Ga#12": "-0.08 0.01 -0.01"}, "changes_of_bonds_with_those_moves": {"Si#2–N#3": -0.19, "Si#2–N#4": 0.23, "F#1–Ga#7": 0.24, "F#1–Ga#8": -0.13, "F#1–N#3": 0.12, "F#1–N#4": -0.18, "F#1–N#9": -0.16, "F#1–N#10": 0.22}, "direction_of_Si#2's_move": "90° from the c axis", "isotopes_in_r²SCAN": [{"change": "³⁰Si in place of ²⁸Si at Si#2", "wavenumber_cm⁻¹": 401, "shift_cm⁻¹": -4.6}]}, {"r²SCAN_wavenumber_cm⁻¹": 395, "degeneracy": 1, "lies": "in the gap between the host's phonon bands, from 342 to 538 cm⁻¹", "shares_of_its_kinetic_energy": {"F#1": 0.25, "Si#2": 0.22, "Ga#12": 0.1, "Ga#7": 0.06, "N#5": 0.06, "N#3": 0.05, "Ga#8": 0.05, "N#4": 0.04, "N#6": 0.03}, "moves_for_a_longest_of_1": {"F#1": "-0.05 -0.91 0.41", "Si#2": "-0.05 -0.58 0.51", "N#3": "-0.13 -0.49 0.06", "N#4": "0.07 -0.46 0.03", "N#5": "-0.02 -0.24 0.49", "N#6": "-0.03 -0.37 0.20", "Ga#7": "0.15 0.20 -0.05", "Ga#8": "-0.13 0.18 -0.05", "N#9": "0.01 0.02 -0.10", "N#10": "-0.03 0.02 -0.14", "N#11": "0.03 -0.25 0.14", "Ga#12": "0.01 0.28 -0.19"}, "changes_of_bonds_with_those_moves": {"F#1–Si#2": -0.34, "Si#2–N#3": 0.15, "Si#2–N#4": 0.13, "F#1–Ga#7": 0.88, "F#1–Ga#8": 0.77, "F#1–N#5": -0.54, "F#1–N#10": 0.13, "F#1–N#11": 0.7}, "direction_of_F#1's_move": "66° from the c axis", "isotopes_in_r²SCAN": [{"change": "³⁰Si in place of ²⁸Si at Si#2", "wavenumber_cm⁻¹": 392, "shift_cm⁻¹": -3.3}]}, {"r²SCAN_wavenumber_cm⁻¹": 383, "degeneracy": 1, "lies": "in the gap between the host's phonon bands, from 342 to 538 cm⁻¹", "shares_of_its_kinetic_energy": {"F#1": 0.57, "N#3": 0.07, "N#4": 0.07, "Si#2": 0.04}, "moves_for_a_longest_of_1": {"F#1": "1.00 -0.03 0.02", "Si#2": "0.22 -0.01 0.01", "N#3": "0.18 -0.29 -0.22", "N#4": "0.16 0.28 0.22", "Ga#7": "-0.06 -0.06 0.01", "Ga#8": "-0.07 0.06 -0.01", "N#9": "0.09 -0.07 -0.18", "N#10": "0.07 0.08 0.17", "N#11": "-0.09 -0.01 0.00"}, "changes_of_bonds_with_those_moves": {"F#1–Ga#7": -0.85, "F#1–Ga#8": 0.9, "F#1–N#3": -0.29, "F#1–N#4": 0.3, "F#1–N#9": 0.53, "F#1–N#10": -0.53}, "direction_of_F#1's_move": "89° from the c axis", "isotopes_in_r²SCAN": [{"change": "³⁰Si in place of ²⁸Si at Si#2", "wavenumber_cm⁻¹": 382, "shift_cm⁻¹": -0.7}]}], "light_atoms_in_r²SCAN": [{"atom": "Si#2", "neighbours_Å": {"F#1": 1.796, "N#3": 1.831, "N#4": 1.834, "N#5": 1.844, "N#6": 1.852}, "principal_axes": [{"axis": "-0.99 -0.08 0.10", "force_constant_eV/Å²": 26.4, "own_wavenumber_cm⁻¹": 506, "quartiles_cm⁻¹": [410, 410, 580]}, {"axis": "-0.13 0.59 -0.79", "force_constant_eV/Å²": 25.3, "own_wavenumber_cm⁻¹": 496, "quartiles_cm⁻¹": [400, 420, 550]}, {"axis": "-0.01 0.80 0.60", "force_constant_eV/Å²": 24.5, "own_wavenumber_cm⁻¹": 488, "quartiles_cm⁻¹": [340, 450, 570]}]}, {"atom": "F#1", "neighbours_Å": {"Si#2": 1.796, "Ga#7": 2.014, "Ga#8": 2.02, "N#5": 2.212, "N#3": 2.303, "N#4": 2.306, "N#9": 2.332, "N#10": 2.338, "N#11": 2.449}, "principal_axes": [{"axis": "0.00 1.00 0.09", "force_constant_eV/Å²": 18.5, "own_wavenumber_cm⁻¹": 515, "quartiles_cm⁻¹": [400, 450, 450]}, {"axis": "1.00 0.01 -0.04", "force_constant_eV/Å²": 16.4, "own_wavenumber_cm⁻¹": 485, "quartiles_cm⁻¹": [380, 380, 560]}, {"axis": "-0.04 0.09 -0.99", "force_constant_eV/Å²": 13.5, "own_wavenumber_cm⁻¹": 440, "quartiles_cm⁻¹": [330, 340, 450]}]}], "bonds_by_method_Å": {"F#1–Si#2": {"r²SCAN": 1.796, "HSE06": 1.791, "PBEsol": 1.8, "RPBE": 1.81}}, "host_crystal": {"primitive_cell_Å": ["3.1839 0.0000 0.0000", "-1.5920 2.7574 0.0000", "0.0000 0.0000 5.1846"], "supercell_matrices": {"72 sites": [[-2, 1, 1], [2, -1, 1], [3, 3, 1]]}}, "run_times": ["r²SCAN relaxation, force constants and local modes, in VASP, in the small cell (73 atoms): 10,140 s on 16 vCPUs (AMD EPYC).", "HSE06 relaxation and displacements, in VASP, in the small cell (73 atoms): 3,285 s on 32 vCPUs (AMD EPYC).", "PBEsol relaxation and displacements, in VASP, in the small cell (73 atoms): 568 s on 16 vCPUs (Intel Xeon).", "RPBE relaxation and displacements, in VASP, in the small cell (73 atoms): 806 s on 16 vCPUs (Intel Xeon).", "r²SCAN single point at another spin, in VASP, in the small cell (73 atoms): 200 s on 16 vCPUs (AMD EPYC)."]}